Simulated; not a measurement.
{"material": "amorphous Ge₁₃Si₅Te₇₂.₂Se₉.₈", "family": "chalcogenide glasses", "design": {"Ge": 13, "As": 0, "Sb": 0, "Si": 5, "Ga": 0, "chalcogens": {"Te": 88, "Se": 12}}, "nominal_atomic_percent": {"Ge": 13, "Si": 5, "Te": 72.16, "Se": 9.84}, "method": "One small cell of this glass, which a learned potential quenched from the melt. r²SCAN-D3 in the DFT code relaxed the atoms without spin, in a cell whose volume the potential had set, and HSE06 was run on the result. A gap lies between a cell's highest filled and lowest empty levels at Γ. The gap without tail states leaves about four orbitals per hundred atoms out of each band. The formation energy is from the elements' crystals, with no correction. The quench is many orders of magnitude faster than any real melt's, and the glass has no hydrogen or pores, so a deposited film may be denser or lighter. This composition may crystallise or unmix when it is really melted. In tests r²SCAN-D3 lowered the potential's resting cells by 20 to 75 meV/atom, so the potential's structures are approximate.", "check_against_measurements": "None of these values has been checked against measurements.", "atoms_in_the_cell": {"Ge": 11, "Se": 8, "Si": 4, "Te": 59}, "shows_crystalline_order": false, "formation_energy_ev_per_atom": 0.021, "r2scan_gap_ev": 0.505, "r2scan_gap_without_tail_states_ev": 1.036, "hse06_gap_ev": 0.755, "hse06_gap_without_tail_states_ev": 1.399, "relaxation": {"converged": true, "steps": 34, "energy_change_ev": -3.111, "largest_force_left_ev_per_angstrom": 0.032}, "structure_from_the_learned_potential": {"cubic_cell_side_angstrom": 14.298, "positions_angstrom": {"Ge": [[0.275, 0.028, 4.111], [10.005, 11.035, 12.174], [3.758, 0.78, 3.252], [1.744, 5.176, 10.603], [10.407, 13.48, 10.075], [6.322, 11.189, 13.506], [6.574, 12.697, 10.391], [9.865, 2.969, 10.677], [13.263, 1.968, 3.287], [8.663, 5.181, 4.858], [10.959, 13.673, 4.404]], "Se": [[9.793, 12.712, 6.257], [10.455, 4.604, 9.017], [10.904, 13.262, 12.386], [13.048, 12.514, 4.474], [12.476, 7.059, 1.307], [14.141, 4.176, 3.593], [12.744, 10.758, 0.076], [10.965, 5.857, 4.622]], "Si": [[12.552, 4.2, 9.799], [12.889, 9.255, 1.789], [10.727, 7.226, 2.807], [1.68, 4.062, 2.244]], "Te": [[5.544, 2.669, 0.268], [8.54, 3.954, 12.679], [4.404, 10.005, 4.86], [0.586, 0.056, 12.186], [9.98, 6.312, 12.409], [3.21, 13.634, 12.706], [11.26, 1.911, 4.907], [5.332, 10.419, 11.202], [4.023, 13.965, 5.622], [2.372, 6.411, 1.61], [8.432, 3.202, 6.572], [1.243, 2.866, 0.059], [13.636, 6.161, 10.972], [5.833, 4.338, 9.964], [4.505, 1.734, 11.394], [12.079, 9.938, 8.259], [9.801, 1.246, 1.124], [2.911, 10.907, 8.681], [7.113, 6.783, 9.254], [1.841, 13.704, 2.144], [0.058, 12.524, 10.167], [3.191, 5.734, 6.691], [7.386, 1.56, 4.543], [12.536, 13.831, 8.569], [6.956, 13.613, 12.853], [1.503, 8.777, 12.318], [0.868, 9.851, 2.732], [1.245, 11.075, 6.457], [11.081, 9.636, 3.518], [7.89, 4.338, 2.525], [5.906, 0.421, 1.732], [10.183, 7.971, 7.978], [7.734, 7.818, 11.768], [1.354, 7.469, 4.034], [5.0, 3.718, 7.382], [4.666, 10.814, 1.193], [2.116, 11.058, 13.836], [5.334, 10.213, 7.458], [8.965, 11.261, 9.655], [13.996, 3.598, 7.831], [3.563, 3.343, 3.779], [6.651, 10.41, 3.302], [4.829, 0.104, 9.161], [1.489, 0.517, 6.376], [2.888, 7.016, 9.099], [6.911, 6.944, 5.687], [14.104, 8.745, 6.736], [8.625, 1.023, 9.513], [8.473, 6.928, 1.667], [8.573, 10.124, 14.245], [4.021, 7.666, 12.452], [8.547, 9.145, 6.012], [12.254, 2.341, 11.49], [1.718, 2.79, 9.535], [2.972, 4.952, 12.953], [12.041, 9.379, 12.3], [12.565, 1.575, 0.807], [9.715, 13.03, 2.196], [7.312, 13.397, 5.876]]}}, "structure_relaxed_by_dft": {"cubic_cell_side_angstrom": 14.298, "positions_angstrom": {"Ge": [[0.217, 0.484, 3.918], [10.027, 11.011, 12.199], [3.954, 0.568, 3.384], [1.664, 5.056, 10.675], [10.303, 13.348, 9.915], [6.232, 11.143, 13.076], [6.428, 13.24, 9.973], [9.631, 2.697, 10.935], [13.27, 2.4, 3.073], [8.547, 5.138, 4.847], [11.022, 13.995, 4.189]], "Se": [[9.939, 12.975, 6.126], [10.212, 4.433, 9.378], [10.747, 13.3, 12.288], [13.151, 12.851, 4.216], [12.4, 7.095, 1.588], [0.253, 4.326, 3.701], [12.569, 10.738, 0.283], [10.84, 5.917, 4.775]], "Si": [[12.375, 3.99, 9.934], [12.901, 9.284, 2.003], [10.649, 7.433, 3.062], [2.178, 4.093, 2.49]], "Te": [[6.611, 1.976, 0.665], [8.177, 3.933, 12.763], [4.782, 10.62, 4.236], [0.223, 13.46, 12.25], [9.89, 6.076, 12.823], [3.051, 13.453, 12.191], [11.287, 2.256, 4.705], [5.486, 10.103, 10.735], [3.404, 13.401, 5.482], [3.177, 6.4, 2.276], [8.486, 3.161, 6.546], [2.072, 2.858, 0.234], [13.512, 5.845, 11.318], [5.909, 4.263, 9.714], [4.266, 2.287, 11.12], [11.689, 9.277, 9.223], [9.972, 1.716, 0.896], [2.627, 11.13, 8.001], [7.571, 7.033, 9.103], [1.849, 0.115, 1.864], [13.999, 12.066, 9.892], [2.704, 5.164, 6.659], [7.389, 1.459, 4.482], [12.431, 13.683, 8.383], [6.351, 13.696, 12.654], [1.42, 9.431, 12.089], [0.993, 9.809, 2.693], [0.533, 9.763, 6.833], [11.236, 9.768, 3.857], [7.955, 4.626, 2.36], [6.096, 14.018, 2.141], [10.066, 7.522, 7.837], [8.065, 7.844, 11.707], [1.872, 7.739, 4.38], [5.236, 3.884, 7.09], [4.645, 10.307, 0.722], [2.256, 11.429, 14.069], [4.958, 10.011, 7.042], [8.955, 11.071, 9.809], [13.687, 3.566, 7.897], [4.162, 3.144, 3.744], [7.441, 10.661, 3.498], [4.383, 0.455, 9.051], [1.471, 0.992, 6.148], [2.912, 6.7, 8.908], [6.881, 6.995, 5.754], [14.168, 7.893, 8.878], [8.409, 0.859, 9.38], [8.304, 7.361, 2.129], [8.484, 10.393, 14.204], [3.81, 8.161, 11.971], [8.412, 9.311, 5.811], [12.088, 2.031, 11.491], [1.471, 2.691, 9.628], [3.105, 5.054, 12.858], [12.039, 9.321, 12.366], [12.744, 2.312, 0.555], [10.0, 13.46, 1.818], [7.393, 13.553, 6.05]]}}, "run_times": ["a learned potential's quench at 0.5 K/ps in LAMMPS, 4 melts to a run, 4 runs (399 to 401 atoms): 4,698 to 5,566 s each on 4 vCPUs (AMD EPYC, Intel Xeon).", "a learned potential's quench of 6 small cells in LAMMPS (79 atoms): 200 s on 4 vCPUs (AMD EPYC).", "r²SCAN-D3 relaxation, 6 runs (79 to 82 atoms): 221 to 1,211 s each on 16 vCPUs (AMD EPYC, Intel Xeon).", "r²SCAN-D3 single point, 6 runs (79 to 82 atoms): 11 to 39 s each on 16 vCPUs (AMD EPYC, Intel Xeon).", "HSE06 single point, 6 runs (79 to 82 atoms): 28 to 129 s each on 16 vCPUs (AMD EPYC, Intel Xeon)."]}